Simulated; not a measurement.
{"formula": "Rb3LaTe2O9", "space_group": "P6_3/mmc", "property": "Bader charges", "method": {"name": "r²SCAN, with Bader's analysis of the density", "program": "our DFT code", "known_error": "In our tests on over 100 crystals, our DFT code's and VASP's mean charges of an element differed by 0.01 e in the median, and by about 0.3 e at most, in perchlorates, where our DFT code's match a calculation with all the electrons."}, "notes": ["Sites are numbered by element in the order of the structure's list, and are given only where an element's atoms differ by 0.05 e or more.", "A Bader charge is not an oxidation state: in a salt it's usually smaller, and in an alloy it also counts how the atoms share the space.", "Our own script averages the atoms' charges, and gives any maximum of the density on a bond between two like atoms of a non-metal or metalloid to those atoms.", "The values leave out spin–orbit coupling.", "The remaining notes are on the crystal's structure and ground state.", "The gap in r²SCAN is typically 20 to 30% too narrow, by our tests."], "values": {"mean_charges_e": {"Rb": 0.87, "La": 2.24, "Te": 3.35, "O": -1.28}, "charges_of_unlike_sites_e": {"O1": -1.24, "O2": -1.3}, "mean_basin_volumes_Å3": {"Rb": 24.0, "La": 18.5, "Te": 8.9, "O": 15.5}}, "structure": {"cell": {"a": 6.199, "c": 14.914}, "sites": [["Rb", "2b", 0, 0, 0.25], ["Rb", "4f", "1/3", "2/3", 0.1062], ["La", "2a", 0, 0, 0], ["Te", "4f", "1/3", "2/3", 0.6547], ["O", "6h", 0.5318, 0.0636, 0.25], ["O", "12k", 0.1824, 0.3648, 0.5914]], "relaxed_in": "r²SCAN", "starting_structure": "a guess, made by putting other elements into another crystal's structure, and relaxing or resizing it with learned potentials"}, "ground_state": {"method": "r²SCAN", "program": "our DFT code", "energy_above_hull_meV_per_atom": 0, "magnetic_order": "none"}, "run_times": {"this_property": ["Our DFT code, r²SCAN single point with Bader charges (30 atoms, 108 k-points): 60 s on 4 vCPUs (Intel Xeon)."]}}